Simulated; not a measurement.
{"formula": "Ni4Al11", "space_group": "P-1", "property": "plasma frequency and Fermi velocity", "method": {"name": "r²SCAN", "program": "The DFT code and BoltzTraP2 26.3.1", "known_error": "In our tests on 28 metals, its plasma frequencies missed the measured ones by 13% in the median and were mostly too high, most of all in the magnets Fe and FeSn, at 1.7 and 2.6 times the measured."}, "notes": ["BoltzTraP2 interpolated the bands from 4213 irreducible k-points. The sums over the Fermi surface are at 300 K, without spin–orbit coupling. The plasma frequency is Drude's, unscreened. All electrons are taken to have one mean free path λ, which isn't calculated. Correlations that make electrons heavier are left out."], "structure": {"cell": {"a": 4.799, "b": 4.903, "c": 9.277, "alpha": 84.73, "beta": 75.23, "gamma": 78.88}, "sites": [["Ni", "2i", 0.1923, 0.599, 0.366], ["Ni", "2i", 0.3841, 0.6906, 0.8539], ["Al", "1a", 0, 0, 0], ["Al", "2i", 0.1164, 0.4475, 0.1223], ["Al", "2i", 0.1279, 0.0405, 0.7158], ["Al", "2i", 0.2796, 0.0907, 0.4132], ["Al", "2i", 0.2925, 0.5327, 0.6178], ["Al", "2i", 0.4735, 0.8276, 0.1323]], "relaxed_in": "r²SCAN", "starting_structure": "a guess, made by putting other elements into another crystal's structure, and relaxing or resizing it with learned potentials"}, "values": {"plasma_frequency_eV": 4.55, "rms_fermi_velocity_1e5_m_per_s": 6.01, "resistivity_times_mean_free_path_1e-16_ohm_m2": 15.5, "lowest_plasma_frequency_eV": 4.09, "highest_plasma_frequency_eV": 4.83, "resistivity_times_mean_free_path_along_best_axis_1e-16_ohm_m2": 14.3, "resistivity_times_mean_free_path_along_worst_axis_1e-16_ohm_m2": 17.7}, "ground_state": {"method": "r²SCAN", "program": "dft", "energy_above_hull_meV_per_atom": 83, "magnetic_order": "none"}, "notes_on_the_results": {"notes": ["The plasma frequency is 4.83 eV at 27° from b, 4.70 at 11° from [1−1−1] and 4.09 at 23° from [1−11], with a root mean square of 4.55. On their own k-mesh, these sums have 0.30 states per eV and atom at the Fermi level.", "The resistivity times λ is 14.3 × 10⁻¹⁶ Ω m² at 9° from b, 15.0 at 26° from [10−1] and 17.7 at 12° from [1−11], with a harmonic mean of 15.5."]}, "run_times": {"this_property": ["r²SCAN single point with band energies, 11 runs (15 atoms, 240 k-points): from 14 s (bands at 182 k-points) to 28 s (bands at 1,053 k-points) on 16 vCPUs (AMD EPYC), summing to 4.1 min.", "BoltzTraP2, band interpolation and Boltzmann transport, 3 runs (15 atoms): from 7 s (6 bands, 182 irreducible k-points) to 18 s (7 bands, 1,521 irreducible k-points) on 4 vCPUs (AMD EPYC), summing to 33 s.", "BoltzTraP2, band interpolation and Boltzmann transport (15 atoms, 7 bands, 4,213 irreducible k-points): 36 s on 32 vCPUs (AMD EPYC).", "Together these used 87 vCPU-minutes."]}}